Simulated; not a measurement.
{"formula": "Rb3CuO3", "space_group": "P-1", "property": "Bader charges", "method": {"name": "r²SCAN, with Bader's analysis of the density", "program": "our DFT code", "known_error": "In our tests on over 100 crystals, our DFT code's and VASP's mean charges of an element differed by 0.01 e in the median, and by about 0.3 e at most, in perchlorates, where our DFT code's match a calculation with all the electrons."}, "notes": ["Sites are numbered by element in the order of the structure's list, and are given only where an element's atoms differ by 0.05 e or more.", "A Bader charge is not an oxidation state: in a salt it's usually smaller, and in an alloy it also counts how the atoms share the space.", "Our own script averages the atoms' charges, and gives any maximum of the density on a bond between two like atoms of a non-metal or metalloid to those atoms.", "The remaining notes are on the crystal's structure and ground state.", "In our tests on oxides and fluorides of Cu or Ag that is beyond divalent, the gap in r²SCAN was typically 45 to 65% narrower than HSE06's, which may itself be too wide."], "structure": {"cell": {"a": 6.278, "b": 7.048, "c": 6.899, "alpha": 78.09, "beta": 65.05, "gamma": 86.08}, "sites": [["Rb", "2i", 0.19, 0.0598, 0.099], ["Rb", "2i", 0.2073, 0.652, 0.4683], ["Rb", "2i", 0.259, 0.5871, 0.9532], ["Cu", "2i", 0.3414, 0.1576, 0.5113], ["O", "2i", 0.1363, 0.2755, 0.7323], ["O", "2i", 0.2795, 0.3235, 0.3], ["O", "2i", 0.4351, 0.9713, 0.6954]], "relaxed_in": "r²SCAN", "starting_structure": "a guess, made by putting other elements into another crystal's structure, and relaxing or resizing it with learned potentials"}, "values": {"mean_charges_e": {"Rb": 0.81, "Cu": 1.13, "O": -1.19}, "charges_of_unlike_sites_e": {"O1": -1.24, "O2": -1.22, "O3": -1.1}, "mean_basin_volumes_Å3": {"Rb": 25.0, "Cu": 12.2, "O": 16.0}}, "ground_state": {"method": "r²SCAN", "program": "our DFT code", "energy_above_hull_meV_per_atom": 0, "magnetic_order": "none"}, "run_times": {"this_property": ["Our DFT code, r²SCAN single point with Bader charges (14 atoms, 150 k-points): 14 s on 16 vCPUs (Intel Xeon)."]}}